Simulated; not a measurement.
{"property": "wetting of a surface by a metal: the energies of its first pseudomorphic layers", "metal": "V", "substrate": "Al(110)", "series": ["Whole layers on Al(110), by the metal", "Whole layers of V, by the substrate"], "slab": "The slab was cut from the bulk crystal, and its lowest 3 atoms are held. Its cell has 11 atoms.", "method": "Plane-wave PAW DFT, with a dipole correction, a 17×12 k-mesh shifted off Γ and 0.15 eV of Gaussian smearing, from which the energies are extrapolated to none. r²SCAN+rVV10 (cutoff 450 eV) chose the structures. PBEsol (420 eV), rev-vdW-DF2 (420 eV) and RPBE (420 eV) relaxed those again wherever they give a value, with no wider search. Each of these has its own lattice constant. In the DFT code each final energy had a search for lower electronic states with collinear spins, which doesn't try every magnetic order. There is no spin–orbit, zero-point or thermal term, and no vibrations were calculated. The free atom is in each method's lowest state, which needn't be the real atom's.", "search": "Each layer has one atom in the face's smallest cell. It was relaxed from each deep hollow of the best stack so far. The stacks of two and three were also built whole on the clean slab, with each layer in either of its two deepest places, and relaxed. Each method then relaxed the best again from a shifted start with no symmetry, while the other places may be saddles. The buried layer began as the first, with its atom and the substrate's top one swapped. The face's smallest cell allows nothing with a longer period, such as a slightly denser or looser layer, a dislocation, a ripple, or an alloy or antiferromagnetic order within a layer, any of which could lie lower. The clean face is unreconstructed too, which favours wetting where the real one reconstructs.", "definitions": "A layer's energy is the best stack's with it less the best without it, for each atom, over the unstrained bulk metal. If the first is negative, a whole layer is lower than large islands on this bare surface, so the metal wets it in equilibrium. If it's positive, this pseudomorphic layer alone doesn't wet.", "known_errors": "This method missed our own mark against measurements. In r²SCAN+rVV10 the first layer's sign gave the observed growth in 29 of 35 pairs, and wrongly said 'wets' in 1 and 'does not wet' in 5, while guessing that metals alone are wetted gets 29. Most of the latter misses are cobalt's. Real growth needn't be in equilibrium, and no nitride or carbide was among those pairs. On twelve of their own faces, metals' layers, which should be zero, were within 0.04 eV of it (about 1% of their cohesive energies). The smallest cell can hold a layer that isn't stable. ", "doubts": ["Some of these results are doubtful; see the notes after them."], "layers'_energies_over_the_bulk_metal_eV": {"layer 1": {"r²SCAN+rVV10": 0.69, "PBEsol": 1.08, "rev-vdW-DF2": 1.07, "RPBE": 0.82}, "layer 2": {"r²SCAN+rVV10": 0.25, "PBEsol": 0.38, "rev-vdW-DF2": 0.4, "RPBE": 0.28}, "layer 3": {"r²SCAN+rVV10": -0.09, "PBEsol": -0.36, "rev-vdW-DF2": -0.36, "RPBE": -0.2}}, "agreement_on_the_sign": {"layer 1": "all 4 methods agree", "layer 2": "all 4 methods agree", "layer 3": "all 4 methods agree"}, "first_layer's_change_of_the_surface_energy_J_per_m2": {"r²SCAN+rVV10": 0.98, "PBEsol": 1.52, "rev-vdW-DF2": 1.48, "RPBE": 1.12}, "first_layer's_binding_against_free_atoms_eV": {"r²SCAN+rVV10": 4.22, "PBEsol": 4.9, "rev-vdW-DF2": 4.49, "RPBE": 4.02}, "first_layer_buried_under_the_substrate's_top_layer_over_lying_on_it_eV": {"r²SCAN+rVV10": -0.98, "PBEsol": -1.23, "rev-vdW-DF2": -1.2, "RPBE": -1.04}, "free_atom's_unpaired_electrons": {"r²SCAN+rVV10": 5.0, "PBEsol": 5.0, "rev-vdW-DF2": 5.0, "RPBE": 5.0}, "bulk_metal_cohesive_energy_eV": {"r²SCAN+rVV10": 4.91, "PBEsol": 5.97, "rev-vdW-DF2": 5.56, "RPBE": 4.83}, "in_r²SCAN+rVV10": {"surface_cell_ang": [[2.821, 0.0], [0.0, 3.99]], "bulk_metal": "bcc, with a = 2.975 Å", "principal_strains_of_the_layers_percent": {"against fcc (110) at the same volume per atom": [6.4, 6.4]}, "clean_slab": {"work_function_eV": 4.1}, "with 1 layer": {"neighbours_beneath_from_the_first_layer_up": ["1 Al at 2.63 Å and 4 Al at 2.70 Å, and straight above Al at a depth of 2.63 Å"], "Hirshfeld_moments_from_the_first_layer_up_muB": [2.9], "top_layer's_d_band_centre_within_-10_to_8_eV_of_the_Fermi_level_eV": 0.89, "work_function_eV": 3.91, "atoms_ang": ["Al 0.000 0.000 2.000", "Al 1.410 1.995 3.410", "Al 0.000 0.000 4.821", "Al 1.410 1.995 6.216", "Al 0.000 0.000 7.640", "Al 1.410 1.995 9.066", "Al 0.000 0.000 10.478", "Al 1.410 1.995 11.889", "Al 0.000 0.000 13.296", "Al 1.410 1.995 14.714", "Al 0.000 0.000 16.192", "V 1.410 1.995 17.348"]}, "with 2 layers": {"neighbours_beneath_from_the_first_layer_up": ["1 Al at 2.74 Å, 2 Al at 2.77 Å and 2 Al at 2.78 Å, and straight above Al at a depth of 2.74 Å", "1 Al at 2.59 Å and 4 V at 2.76 Å, and straight above Al at a depth of 2.59 Å"], "Hirshfeld_moments_from_the_first_layer_up_muB": [1.69, -2.47], "top_layer's_d_band_centre_within_-10_to_8_eV_of_the_Fermi_level_eV": 1.0, "work_function_eV": 3.97, "atoms_ang": ["Al 0.000 0.000 2.000", "Al 1.410 1.995 3.410", "Al 0.000 0.000 4.821", "Al 1.410 1.995 6.220", "Al 0.000 0.000 7.645", "Al 1.410 1.994 9.070", "Al 0.000 0.000 10.483", "Al 1.410 1.995 11.899", "Al 0.000 0.000 13.306", "Al 1.410 1.995 14.728", "Al 0.000 0.000 16.153", "V 1.410 1.993 17.470", "V 2.821 3.987 18.745"]}, "with 3 layers": {"neighbours_beneath_from_the_first_layer_up": ["2 Al at 2.69 Å, 1 Al at 2.73 Å and 2 Al at 2.86 Å", "2 V at 2.47 Å and 1 Al at 2.60 Å", "1 V at 2.44 Å, 2 V at 2.52 Å and 1 V at 2.85 Å"], "Hirshfeld_moments_from_the_first_layer_up_muB": [-0.3, -0.6, 2.19], "top_layer's_d_band_centre_within_-10_to_8_eV_of_the_Fermi_level_eV": 0.81, "work_function_eV": 4.02, "atoms_ang": ["Al 0.000 0.000 2.000", "Al 1.410 1.995 3.410", "Al 0.000 0.000 4.821", "Al 1.418 1.995 6.223", "Al 0.017 0.000 7.647", "Al 1.434 1.994 9.073", "Al 0.033 -0.001 10.485", "Al 1.436 1.994 11.904", "Al 0.026 -0.001 13.317", "Al 1.393 1.993 14.737", "Al 0.017 -0.002 16.157", "V 1.599 1.993 17.459", "V 3.585 3.988 18.647", "V 5.317 5.982 19.727"]}, "with the buried layer": {"top_atoms_ang": ["Al 0.000 0.000 13.279", "Al 1.410 1.995 14.638", "V 0.000 0.000 15.941", "Al 1.410 1.995 17.184"]}}, "notes_on_the_results": {"doubts": ["The program questioned the state or energy of the free atom in PBEsol (fractionally_occupied_shell) and the free atom in rev-vdW-DF2 (fractionally_occupied_shell).", "With the stack of 2, a layer moved from r²SCAN+rVV10's structure by 0.4 Å in PBEsol, so that energy is of another structure, which also affects any that is counted from it."]}, "run_times": ["r²SCAN+rVV10 relaxation of a bulk metal in the DFT code, 2 runs (1 atoms): 7 to 10 s each on 8 vCPUs (AMD EPYC).", "r²SCAN+rVV10 relaxation of a clean slab (11 atoms): 31 s on 16 vCPUs (AMD EPYC).", "r²SCAN+rVV10 relaxation of whole layers, with the search for lower states, in the DFT code, 21 runs (12 to 14 atoms): 123 to 1,945 s each on 8 vCPUs (AMD EPYC, AMD EPYC 9755, Intel Xeon).", "r²SCAN+rVV10 relaxation of whole layers from a shifted start, with no symmetry, in the DFT code, 4 runs (12 to 14 atoms): 43 to 236 s each on 8 vCPUs (AMD EPYC).", "PBEsol relaxation of a bulk metal in the DFT code, 2 runs (1 atoms): 5 to 11 s each on 8 vCPUs (AMD EPYC).", "PBEsol relaxation of a clean slab (11 atoms): 8 s on 16 vCPUs (AMD EPYC).", "PBEsol relaxation of whole layers, with the search for lower states, in the DFT code, 5 runs (12 to 14 atoms): 57 to 287 s each on 8 vCPUs (AMD EPYC).", "PBEsol relaxation of whole layers from a shifted start, with no symmetry, in the DFT code, 4 runs (12 to 14 atoms): 45 to 147 s each on 8 vCPUs (AMD EPYC).", "rev-vdW-DF2 relaxation of a bulk metal in the DFT code, 2 runs (1 atoms): 6 to 11 s each on 8 vCPUs (AMD EPYC).", "rev-vdW-DF2 relaxation of a clean slab (11 atoms): 10 s on 16 vCPUs (AMD EPYC).", "rev-vdW-DF2 relaxation of whole layers, with the search for lower states, in the DFT code, 4 runs (12 to 14 atoms): 60 to 275 s each on 8 vCPUs (AMD EPYC, Intel Xeon).", "rev-vdW-DF2 relaxation of whole layers from a shifted start, with no symmetry, in the DFT code, 4 runs (12 to 14 atoms): 46 to 136 s each on 8 vCPUs (AMD EPYC).", "RPBE relaxation of a bulk metal in the DFT code, 2 runs (1 atoms): 6 to 10 s each on 8 vCPUs (AMD EPYC).", "RPBE relaxation of a clean slab (11 atoms): 8 s on 16 vCPUs (AMD EPYC).", "RPBE relaxation of whole layers, with the search for lower states, in the DFT code, 4 runs (12 to 14 atoms): 68 to 149 s each on 8 vCPUs (AMD EPYC).", "RPBE relaxation of whole layers from a shifted start, with no symmetry, in the DFT code, 4 runs (12 to 14 atoms): 37 to 142 s each on 8 vCPUs (AMD EPYC).", "r²SCAN+rVV10 single point of a clean slab, with the search for lower states, in the DFT code (11 atoms): 29 s on 16 vCPUs (AMD EPYC).", "r²SCAN+rVV10 states of a free atom in the DFT code (1 atoms): 68 s on 8 vCPUs (AMD EPYC).", "PBEsol single point of a clean slab, with the search for lower states, in the DFT code (11 atoms): 23 s on 16 vCPUs (AMD EPYC).", "PBEsol states of a free atom in the DFT code (1 atoms): 22 s on 8 vCPUs (AMD EPYC).", "rev-vdW-DF2 single point of a clean slab, with the search for lower states, in the DFT code (11 atoms): 26 s on 16 vCPUs (AMD EPYC).", "rev-vdW-DF2 states of a free atom in the DFT code (1 atoms): 48 s on 8 vCPUs (AMD EPYC).", "RPBE single point of a clean slab, with the search for lower states, in the DFT code (11 atoms): 24 s on 16 vCPUs (AMD EPYC).", "RPBE states of a free atom in the DFT code (1 atoms): 31 s on 8 vCPUs (AMD EPYC)."]}